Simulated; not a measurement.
{"material": "P4mm BaTiO₃(100) on Pm-3m KZnF₃(100)", "family": "junctions of semiconductors and insulators", "design": {"substrate": "KZnF3", "film": "BaTiO3", "fit": 1}, "method": "One abrupt interface between two stoichiometric slabs in vacuum, at 0 K, with the film strained to the substrate. Indices are on the axes of each space group's standard setting. Each crystal was relaxed beforehand in r²SCAN+rVV10 in VASP. The learned potential PET-MAD ranked its faces and endings, and with D3 chose the arrangement, and but for magnetic metals and some other magnets set the film's thinning and inner displacements and each slab's far face, which DFT holds as they are. r²SCAN+rVV10 in our DFT code (PAW, 480 eV, dipole correction) relaxed up to 6 Å on each side of the interface, and the same atoms of each slab alone, for up to three pairs of endings. The values are those of the pair with the highest work of separation less the cost of its two cuts, which is the potential's less what the bare slabs gain in DFT. Band edges are those of the unstrained bulk crystals in HSE06, plus any spin–orbit shift from r²SCAN in VASP, lined up by the atoms' potentials in each slab's middle, and followed to the interface along any field there.", "check_against_measurements": {"summary": "The valence offsets were compared with published measurements on 103 pairs, whatever face was measured, and the conduction offsets on 40, many of them derived from measured gaps. They were 0.91 and 0.93 eV off (root mean square). Half of the valence offsets were within 0.38 eV, but 19 missed by over 1 eV, and the worst by 3.9 eV. Sorted afterwards, those with a face that is said to be made neutral by a partly filled plane, or with a warning of a field, did no better than predicting no change, and those with a gap of over 6 eV were about 1.2 eV off. The work and the dipole are unchecked. About a fifth of the library was added after this comparison: most of its magnets, ordered alloys and semimetals, every crystal of over 24 atoms, and those with Pr, Nd or a noble gas.", "properties": {"valence offset": {"bar": "missed, with a mean error in a change of 0.92 eV, against a bar of 0.35 and 1.76 for predicting no change", "least_change_taken_as_resolved": "0.95 eV"}, "conduction offset": {"bar": "missed, with a mean error in a change of 0.70 eV, against a bar of 0.35 and 1.42 for predicting no change", "least_change_taken_as_resolved": "0.95 eV"}}}, "warnings": ["Nothing tests how far the two crystals would react in time, or whether this interface could be grown. Other faces, endings or oxygen contents can give very different values."], "substrate": {"formula": "KZnF3", "space_group": "Pm-3m", "lattice_lengths_A": [4.034, 4.034, 4.034], "face": "(100)", "cells_in_the_ending": 1, "outer_planes_before_relaxing": "ZnF₂, KF at 2.0 Å", "on_the_relaxed_bare_face": "each element's outermost atom lies at a depth of 0.0 Å for F, 0.1 Å for Zn and 2.0 Å for K", "hse06_gap_eV": 6.38, "r2scan_rvv10_gap_without_spin_orbit_coupling_eV": 4.61, "spin_orbit_coupling_included": true, "bare_ionisation_energy_eV": 8.44, "bare_electron_affinity_eV": 2.06}, "film": {"formula": "BaTiO3", "space_group": "P4mm", "lattice_lengths_A": [3.976, 3.976, 4.038], "face": "(100)", "cells_in_the_ending": 1, "outer_planes_before_relaxing": "BaO, TiO₂ at 2.0 Å", "on_the_relaxed_bare_face": "each element's outermost atom lies at a depth of 0.0 Å for O, 0.1 Å for Ba and 1.9 Å for Ti", "note": "The lattice lengths are the unstrained crystal's, and the bare levels the strained film's.", "hse06_gap_eV": 3.28, "r2scan_rvv10_gap_without_spin_orbit_coupling_eV": 2.21, "spin_orbit_coupling_included": true, "bare_ionisation_energy_eV": 3.91, "bare_electron_affinity_eV": 0.63}, "fit": "1 cell of BaTiO₃(100) on 1 of KZnF₃(100), with [001] along [010], in 16.3 Å² and 50 atoms; the film is strained by +1.5% and −0.1% in the plane and −0.2% along its normal", "values": {"valence_offset_eV": 2.01, "conduction_offset_eV": -1.08, "work_of_separation_J_per_m2": 2.05, "shortest_distance_across_A": 1.97, "interface_dipole_eV": -2.51, "alignment": "straddling (type I), with the lower conduction edge in BaTiO₃ and the higher valence edge in BaTiO₃"}, "standard_errors": {}, "definitions": {"valence_offset_eV": "The film's valence edge less the substrate's.", "conduction_offset_eV": "The film's conduction edge less the substrate's.", "work_of_separation_J_per_m2": "The energy to part the interface into two relaxed slabs, with the film still strained.", "shortest_distance_across_A": "The shortest distance between an atom of the substrate and one of the film.", "interface_dipole_eV": "How far joining raises the film's levels against the substrate's, from where a common vacuum level puts them."}, "search": ["the learned potential PET-MAD, with D3's dispersion, relaxed 32 placings of 4 pairs of endings, and has a work of separation of 2.06 J/m² for this one", "KZnF₃ ends, before relaxing and in one cell of its face, in ZnF₂, KF at 2.0 Å", "BaTiO₃ ends, before relaxing and in one cell of its face, in BaO, TiO₂ at 2.0 Å"], "other_endings": ["in the same DFT with BaTiO₃ ending in TiO₂, BaO at 2.0 Å, which ranks 0.37 J/m² behind: valence offset +0.74 eV, conduction offset −2.35 eV, dipole −0.29 eV and work of separation 1.68 J/m², with a bare ionisation energy of 7.40 eV for BaTiO₃ and O–Zn nearest across (its joined cell's furthest atom, of F, moved 0.25 Å)", "in the same DFT with KZnF₃ ending in KF, ZnF₂ at 2.0 Å and BaTiO₃ ending in TiO₂, BaO at 2.0 Å, which ranks 0.38 J/m² behind: valence offset +1.66 eV, conduction offset −1.43 eV, dipole +2.06 eV and work of separation 1.68 J/m², with a bare ionisation energy of 7.01 eV for KZnF₃, a bare ionisation energy of 7.40 eV for BaTiO₃ and Ti–F nearest across (its joined cell's furthest atom, of Ti, moved 0.09 Å)"], "bonding": "shortest distance across 1.97 Å (O–Zn, the film's atom first); contacts within 1.17 times their covalent radii and 0.7 Å of both atoms' shortest: O–Zn 6.1 per nm² at 1.97 Å, Ba–F 24.6 per nm² at 2.89–2.91 Å", "structure": {"cell_A": [[4.034, 0.0, 0.0], [0.0, 4.034, 0.0], [0.0, 0.0, 51.2]], "symbols": "K F Zn F F K F Zn F F K F Zn F F K F Zn F F K F Zn F F Ti O O Ba O Ti O O Ba O Ti O O Ba O Ti O O Ba O Ti O O Ba O", "substrate_atoms": 25, "positions_from_the_learned_potential_A": [[4.03, 4.03, 6.8], [2.01, 2.02, 6.64], [2.01, 2.02, 8.63], [4.03, 2.01, 8.67], [2.01, 4.03, 8.67], [4.03, 4.03, 10.69], [2.02, 2.02, 10.66], [2.02, 2.02, 12.67], [0.0, 2.02, 12.67], [2.02, 0.0, 12.67], [0.0, 0.0, 14.69], [2.02, 2.02, 14.69], [2.02, 2.02, 16.71], [0.0, 2.02, 16.71], [2.02, 0.0, 16.71], [0.0, 0.0, 18.73], [2.02, 2.02, 18.73], [2.02, 2.02, 20.73], [0.0, 2.02, 20.75], [2.02, 0.0, 20.75], [0.0, 0.01, 22.66], [2.02, 2.02, 22.77], [2.02, 2.01, 24.79], [0.0, 2.01, 24.7], [2.02, 4.03, 24.7], [2.12, 1.92, 44.44], [3.91, 2.07, 44.56], [1.96, 0.12, 44.56], [0.03, 4.0, 42.66], [1.99, 2.05, 42.57], [2.12, 1.91, 40.58], [3.96, 2.04, 40.59], [2.0, 0.08, 40.59], [0.04, 4.0, 38.62], [1.99, 2.04, 38.62], [2.11, 1.91, 36.63], [3.97, 2.05, 36.63], [2.0, 0.07, 36.64], [0.04, 4.0, 34.65], [1.99, 2.04, 34.65], [2.11, 1.91, 32.66], [3.97, 2.05, 32.67], [2.0, 0.07, 32.67], [0.04, 3.99, 30.69], [1.99, 2.05, 30.71], [2.1, 1.93, 28.69], [3.98, 2.03, 28.71], [2.0, 0.06, 28.71], [0.03, 4.01, 26.74], [1.99, 2.04, 26.79]], "relaxed_positions_A": [[4.03, 4.03, 6.8], [2.01, 2.02, 6.64], [2.01, 2.02, 8.63], [4.03, 2.01, 8.67], [2.01, 4.03, 8.67], [4.03, 4.03, 10.69], [2.02, 2.02, 10.66], [2.02, 2.02, 12.67], [0.0, 2.02, 12.67], [2.02, 0.0, 12.67], [0.0, 0.0, 14.69], [2.02, 2.02, 14.69], [2.02, 2.02, 16.71], [0.0, 2.02, 16.71], [2.02, 0.0, 16.71], [0.0, 0.0, 18.73], [2.02, 2.02, 18.73], [2.02, 2.02, 20.74], [-0.0, 2.02, 20.73], [2.02, 0.0, 20.73], [0.0, 0.0, 22.69], [2.02, 2.02, 22.75], [2.02, 2.02, 24.81], [-0.0, 2.01, 24.67], [2.02, 4.03, 24.67], [2.12, 1.92, 44.46], [3.92, 2.07, 44.57], [1.97, 0.12, 44.58], [0.03, 4.0, 42.67], [1.99, 2.05, 42.58], [2.12, 1.91, 40.59], [3.96, 2.04, 40.6], [2.0, 0.07, 40.6], [0.04, 3.99, 38.63], [1.99, 2.04, 38.63], [2.11, 1.91, 36.64], [3.97, 2.05, 36.65], [2.0, 0.07, 36.65], [0.04, 3.99, 34.66], [1.99, 2.04, 34.66], [2.11, 1.91, 32.68], [3.97, 2.05, 32.68], [2.0, 0.07, 32.68], [0.04, 4.0, 30.7], [1.99, 2.04, 30.7], [2.1, 1.93, 28.71], [3.98, 2.03, 28.71], [2.01, 0.05, 28.71], [0.02, 4.01, 26.76], [1.99, 2.04, 26.78]], "largest_force_eV_per_A": 0.025}, "notes_on_the_results": {"warnings": ["In the slab of BaTiO₃, the elements' potentials have shifted from the bulk's by amounts that differ by 0.27 eV, and their mean places its edges."]}, "run_times": ["structure search with the learned potential PET-MAD and D3 (50 atoms): 119 s on 16 vCPUs (AMD EPYC).", "r²SCAN+rVV10 potentials and edges of a bulk crystal in our DFT code, 2 runs (5 atoms): 6 to 7 s each on 16 vCPUs (AMD EPYC, Intel Xeon).", "HSE06 band edges of a bulk crystal in our DFT code, 2 runs (5 atoms): 7 to 14 s each on 16 vCPUs (AMD EPYC, Intel Xeon).", "r²SCAN+rVV10 relaxation of a slab in our DFT code, 7 runs (25 to 50 atoms): 14 to 211 s each on 16 vCPUs (AMD EPYC, Intel Xeon).", "r²SCAN+rVV10 single point of a slab in our DFT code, 7 runs (25 to 50 atoms): 10 to 62 s each on 16 vCPUs (AMD EPYC, Intel Xeon)."]}